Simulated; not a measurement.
{"material": "I-42d SiO₂(001) on I4/mmm Sr₄P₂O(001)", "family": "junctions of semiconductors and insulators", "design": {"substrate": "Sr4P2O", "film": "SiO2 I-42d", "fit": 1}, "method": "One abrupt interface between two stoichiometric slabs in vacuum, at 0 K, with the film strained to the substrate. Indices are on the axes of each space group's standard setting. Each crystal was relaxed beforehand in r²SCAN+rVV10 in VASP. The learned potential PET-MAD ranked its faces and endings, and with D3 chose the arrangement, and but for magnetic metals and some other magnets set the film's thinning and inner displacements and each slab's far face, which DFT holds as they are. r²SCAN+rVV10 in our DFT code (PAW, 480 eV, dipole correction) relaxed up to 6 Å on each side of the interface, and the same atoms of each slab alone, for up to three pairs of endings. The values are those of the pair with the highest work of separation less the cost of its two cuts, which is the potential's less what the bare slabs gain in DFT. Band edges are those of the unstrained bulk crystals in HSE06, plus any spin–orbit shift from r²SCAN in VASP, lined up by the atoms' potentials in each slab's middle, and followed to the interface along any field there.", "check_against_measurements": {"summary": "The valence offsets were compared with published measurements on 103 pairs, whatever face was measured, and the conduction offsets on 40, many of them derived from measured gaps. They were 0.91 and 0.93 eV off (root mean square). Half of the valence offsets were within 0.38 eV, but 19 missed by over 1 eV, and the worst by 3.9 eV. Sorted afterwards, those with a face that is said to be made neutral by a partly filled plane, or with a warning of a field, did no better than predicting no change, and those with a gap of over 6 eV were about 1.2 eV off. The work and the dipole are unchecked. About a fifth of the library was added after this comparison: most of its magnets, ordered alloys and semimetals, every crystal of over 24 atoms, and those with Pr, Nd or a noble gas.", "properties": {"valence offset": {"bar": "missed, with a mean error in a change of 0.92 eV, against a bar of 0.35 and 1.76 for predicting no change", "least_change_taken_as_resolved": "0.95 eV"}, "conduction offset": {"bar": "missed, with a mean error in a change of 0.70 eV, against a bar of 0.35 and 1.42 for predicting no change", "least_change_taken_as_resolved": "0.95 eV"}}}, "known_limit": "Our DFT code often warns that a k-mesh, which is shifted off Γ, lacks the crystal's symmetry. For 107 bulk crystals with that warning, the HSE06 gaps were within 0.1 eV of VASP's. Its effect on the slabs is untested.", "warnings": ["Nothing tests how far the two crystals would react in time, or whether this interface could be grown. Other faces, endings or oxygen contents can give very different values."], "caution": "Some of these results are doubtful; see the notes after them.", "substrate": {"formula": "Sr4P2O", "space_group": "I4/mmm", "lattice_lengths_A": [4.796, 4.796, 15.947], "face": "(001)", "cells_in_the_ending": 1, "outer_planes_before_relaxing": "Sr, P at 0.6 Å, Sr₂O at 2.8 Å", "on_the_relaxed_bare_face": "each element's outermost atom lies at a depth of 0.0 Å for Sr, 0.6 Å for P and 2.6 Å for O", "hse06_gap_eV": 1.91, "r2scan_rvv10_gap_without_spin_orbit_coupling_eV": 1.52, "spin_orbit_coupling_included": true, "bare_ionisation_energy_eV": 3.77, "bare_electron_affinity_eV": 1.86}, "film": {"formula": "SiO2", "space_group": "I-42d", "lattice_lengths_A": [4.886, 4.886, 7.298], "face": "(001)", "cells_in_the_ending": 1, "outer_planes_before_relaxing": "O, Si at 0.9 Å, O₂ at 1.8 Å, Si at 2.7 Å (the cut goes through a plane of O₂, and leaves it partly filled, with O)", "on_the_relaxed_bare_face": "each element's outermost atom lies at a depth of 0.0 Å for O and 0.9 Å for Si", "note": "The lattice lengths are the unstrained crystal's, and the bare levels the strained film's.", "hse06_gap_eV": 7.83, "r2scan_rvv10_gap_without_spin_orbit_coupling_eV": 6.53, "spin_orbit_coupling_included": false, "bare_ionisation_energy_eV": 11.57, "bare_electron_affinity_eV": 3.74}, "fit": "1 cell of SiO₂(001) on 1 of Sr₄P₂O(001), with [100] along [010], in 23.0 Å² and 51 atoms; the film is strained by −1.8% and −1.8% in the plane and +0.9% along its normal", "values": {"valence_offset_eV": -5.55, "conduction_offset_eV": 0.37, "work_of_separation_J_per_m2": 3.04, "shortest_distance_across_A": 2.18, "interface_dipole_eV": 2.24, "alignment": "straddling (type I), with the lower conduction edge in Sr₄P₂O and the higher valence edge in Sr₄P₂O"}, "standard_errors": {}, "definitions": {"valence_offset_eV": "The film's valence edge less the substrate's.", "conduction_offset_eV": "The film's conduction edge less the substrate's.", "work_of_separation_J_per_m2": "The energy to part the interface into two relaxed slabs, with the film still strained.", "shortest_distance_across_A": "The shortest distance between an atom of the substrate and one of the film.", "interface_dipole_eV": "How far joining raises the film's levels against the substrate's, from where a common vacuum level puts them."}, "search": ["the learned potential PET-MAD, with D3's dispersion, relaxed 32 placings, and has a work of separation of 3.23 J/m² for this one", "Sr₄P₂O ends, before relaxing and in one cell of its face, in Sr, P at 0.6 Å, Sr₂O at 2.8 Å", "SiO₂ ends, before relaxing and in one cell of its face, in O, Si at 0.9 Å, O₂ at 1.8 Å, Si at 2.7 Å (the cut goes through a plane of O₂, and leaves it partly filled, with O)"], "other_endings": [], "bonding": "shortest distance across 2.18 Å (Si–P, the film's atom first); contacts within 1.17 times their covalent radii and 0.7 Å of both atoms' shortest: Si–P 4.3 per nm² at 2.18 Å, O–Sr 17.4 per nm² at 2.44–2.84 Å", "structure": {"cell_A": [[4.796, 0.0, 0.0], [0.0, 4.796, 0.0], [0.0, 0.0, 53.76]], "symbols": "Sr P Sr Sr O P Sr Sr P Sr Sr O P Sr Sr P Sr Sr O P Sr O Si O O Si O O Si O O Si O O Si O O Si O O Si O O Si O O Si O O Si O", "substrate_atoms": 21, "positions_from_the_learned_potential_A": [[0.0, 0.01, 6.86], [2.39, 2.39, 7.43], [2.4, 4.8, 9.57], [4.79, 2.4, 9.58], [4.8, 4.79, 9.46], [2.4, 2.4, 11.78], [0.0, 0.0, 12.42], [2.4, 2.4, 14.81], [4.8, 4.8, 15.45], [0.0, 2.4, 17.6], [2.4, 0.0, 17.6], [2.4, 2.4, 17.6], [0.0, 0.0, 19.76], [2.4, 2.4, 20.39], [0.0, 0.0, 22.79], [2.4, 2.4, 23.42], [2.39, 0.0, 25.54], [0.03, 2.4, 25.6], [4.79, 4.8, 25.28], [2.51, 2.4, 27.59], [4.34, 4.78, 29.04], [0.44, 0.12, 46.9], [1.48, 4.4, 45.94], [1.62, 2.9, 45.42], [2.52, 0.48, 45.06], [2.22, 1.89, 44.32], [3.53, 2.52, 43.64], [1.12, 1.56, 43.18], [4.58, 2.13, 42.48], [3.91, 1.0, 41.55], [0.2, 3.4, 41.6], [4.45, 4.58, 40.64], [0.85, 0.34, 39.72], [3.25, 4.01, 39.72], [2.05, 4.58, 38.8], [1.49, 3.38, 37.88], [2.61, 0.98, 37.88], [2.05, 2.18, 36.96], [3.25, 2.74, 36.04], [0.85, 1.61, 36.04], [4.45, 2.18, 35.12], [3.93, 0.96, 34.19], [0.17, 3.32, 34.11], [4.65, 4.65, 33.28], [1.25, 0.37, 32.67], [3.69, 4.39, 31.99], [2.3, 0.26, 31.49], [1.9, 4.14, 30.18], [2.59, 1.69, 30.81], [1.77, 2.53, 29.65], [0.22, 2.23, 29.69]], "relaxed_positions_A": [[0.0, 0.01, 6.86], [2.39, 2.39, 7.43], [2.4, 4.8, 9.57], [4.79, 2.4, 9.58], [4.8, 4.79, 9.46], [2.4, 2.4, 11.78], [0.0, 0.0, 12.42], [2.4, 2.4, 14.81], [4.8, 4.8, 15.45], [0.0, 2.4, 17.6], [2.4, 0.0, 17.6], [2.4, 2.4, 17.6], [0.0, 0.0, 19.76], [2.4, 2.4, 20.39], [0.0, 0.0, 22.79], [2.4, 2.4, 23.42], [2.39, -0.0, 25.51], [0.03, 2.4, 25.55], [4.78, 4.8, 25.31], [2.5, 2.39, 27.59], [4.37, 4.8, 28.92], [0.46, 0.12, 46.86], [1.51, 4.4, 45.9], [1.64, 2.9, 45.39], [2.55, 0.48, 45.03], [2.24, 1.89, 44.29], [3.56, 2.52, 43.61], [1.15, 1.56, 43.14], [4.61, 2.13, 42.45], [3.93, 1.0, 41.52], [0.22, 3.41, 41.57], [4.47, 4.58, 40.61], [0.88, 0.34, 39.69], [3.28, 4.01, 39.69], [2.08, 4.58, 38.77], [1.51, 3.38, 37.85], [2.64, 0.98, 37.85], [2.08, 2.18, 36.93], [3.27, 2.74, 36.0], [0.88, 1.62, 36.01], [4.47, 2.18, 35.09], [3.95, 0.95, 34.19], [0.2, 3.34, 34.1], [4.67, 4.65, 33.24], [1.28, 0.37, 32.66], [3.7, 4.39, 31.98], [2.32, 0.27, 31.45], [1.9, 4.16, 30.16], [2.61, 1.72, 30.83], [1.77, 2.54, 29.64], [0.23, 2.21, 29.74]], "largest_force_eV_per_A": 0.057}, "notes_on_the_results": {"warnings": ["SiO₂'s bare levels, and so the dipole, are those of its partly filled plane, and may be far from a real surface's. So may the line-up, where the crystals hardly bond.", "The joined cell has rearranged, moving an atom of O in SiO₂ by 1.4 Å, and another search could end elsewhere.", "The crystals have begun to react or mix, and the values include that. These atoms have lost at least half of their shortest bonds to their own crystal, and are bonded to the other: 1 Sr of Sr₄P₂O (from O to O)."]}, "run_times": ["structure search with the learned potential PET-MAD and D3 (51 atoms): 164 s on 16 vCPUs (AMD EPYC).", "r²SCAN+rVV10 potentials and edges of a bulk crystal in our DFT code, 2 runs (6 to 7 atoms): 6 s each on 16 vCPUs (AMD EPYC).", "HSE06 band edges of a bulk crystal in our DFT code, 2 runs (6 to 7 atoms): 8 to 9 s each on 16 vCPUs (AMD EPYC).", "r²SCAN+rVV10 relaxation of a slab in our DFT code, 3 runs (21 to 51 atoms): 18 to 148 s each on 16 vCPUs (AMD EPYC).", "r²SCAN+rVV10 single point of a slab in our DFT code, 3 runs (21 to 51 atoms): 9 to 45 s each on 16 vCPUs (AMD EPYC)."]}